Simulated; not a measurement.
{"property": "ideal tensile strength", "host": "InP", "host_structure": "zinc-blende", "load": "tension along [1 1 1]", "guest": "Sn on 1 of 8 In sites", "cell": "In7SnP8", "series": ["The ideal strength of zinc-blende InP in tension along [1 1 1], with a guest on 1 of 8 In sites", "The ideal strength of zinc-blende InP in tension along [1 1 1], by its share of Sn on In sites"], "definition": "The crystal is stretched along [1 1 1], which is z, with its atoms and the other five stresses relaxed. The x axis is along [1 -1 0]. The guests form an ordered, neutral superlattice, whether or not so much would dissolve. Its planes of guests can set the peak, so a random solution's strength may be quite different. The ideal strength is the first peak of the true stress against the engineering strain, along a path that keeps the cell's periodicity and the symmetry that the load leaves. It is an upper bound for a crystal with no defects, and real ones usually fail far below it.", "method": "r²SCAN, PBEsol and RPBE each relaxed the crystal and followed its own path, in VASP 6.6.1 (a patched build), in a cell of 16 atoms with 216 k-points and Gaussian smearing of 0.1 eV. All values are from plane waves to 600 eV and the PAW datasets In_d_GW, Sn_d_GW and P_h. Stresses were corrected for the basis's Pulay stress. An optimiser of ours relaxed whatever the load's symmetry leaves free, until what was left should change the stress by about 1% or 0.02 GPa, though a point, even the peak, can be some 6% high where the crystal is about to give way. The highest point was then nudged, within that symmetry, and relaxed again more tightly. A fall of under 2% or 0.1 GPa isn't counted as a peak. The peak is the highest calculated point, so its strain can be off by half a step, and its stress can be about 2% low. HSE06 is a single point at r²SCAN's peak, on 8 k-points. Its stress is the slope of its energy along that path, with r²SCAN's change to the finer mesh added, so it only estimates its own peak. The runs had no spin, and at the highest stress a start from parallel moments found no lower state. With no load, the cell was also relaxed from a shake, which found nothing over 0.015 eV lower. It was then relaxed with each unlike bond of the guest pulled open by 1 Å, which found nothing over 0.01 eV lower. The pure host's path, on its own usual k-mesh, was tested near its highest stress, and further back if it was unstable there. The test took the phonons by finite displacements (Phonopy), at the 16 wavevectors of a supercell of 32 atoms with 54 k-points, and long waves in every direction from the elastic constants under that stress. It misses instabilities at other wavevectors, and any that has healed by that strain. Wavevectors are in the conventional cell's reciprocal vectors. Gaps are those on the k-mesh. There is no spin–orbit coupling, zero-point motion or temperature.", "known_errors": "Values of this sort haven't been checked against measurements. In a sample of cases, a finer k-mesh with less smearing moved most peaks by under 1%, but several metals' by up to 7%. Where a curve pauses, the mesh can also decide whether that pause counts as the first peak, and so change the value severalfold. Single points in a second code, our DFT code, on the same structures gave most peak stresses within 2%, and all over 1 GPa within 6%. Where PBEsol's peak was estimated in the same way as HSE06's, as a test, it missed that functional's own by 1% at the median, but by over 10% in a few cases. With free carriers the first slope is less certain than the peak. On the finer mesh with less smearing it rose by 6% with B in Si, though it didn't move with Si in AlN.", "peak_stress_GPa": {"r2SCAN": 11.3, "PBEsol": 11.4, "RPBE": 8.41, "HSE06": 11.3}, "agreement": "The methods span 2.99 GPa, or 28% of their mean size.", "strain_at_the_peak_percent": {"r2SCAN": 17.5, "PBEsol": 18.4, "RPBE": 16.0}, "how_the_path_ends": {"r2SCAN, PBEsol and RPBE": "The stress passes through a smooth peak."}, "earlier_instability": "Whether a distortion that the path forbids sets in earlier wasn't tested. In r²SCAN, in the pure host, no tested phonon or long wave is clearly unstable at a strain of 15.0%, where the stress is 99% of its highest.", "pure_host_peak_stress_on_the_same_k_points_GPa": {"r2SCAN": 12.6, "PBEsol": 12.5, "RPBE": 9.3}, "change_from_the_pure_host_percent": {"r2SCAN": -10.6, "PBEsol": -9.0, "RPBE": -9.5}, "agreement_on_the_change": "The methods agree on the sign. They span 1.6 percentage points, or 16% of their mean size.", "unstrained_crystal": {"space_group": "F-43m (216)", "conventional_cell_to_which_the_indices_refer_as_a_mean_over_the_supercell": {"r2SCAN": {"a_ang": 5.942}, "PBEsol": {"a_ang": 5.913}, "RPBE": {"a_ang": 6.057}}, "volume_that_the_guest_adds_good_to_about_1_r2SCAN_ang3": 7.6, "structure_r2SCAN": {"cell_ang": [[-4.202, -2.426, 6.862], [4.202, -2.426, 6.862], [0.0, 4.852, 6.862]], "atoms_ang": ["P 0.000 0.000 2.604", "In 0.000 2.434 3.425", "P 0.000 2.397 5.994", "In 2.108 -1.217 3.425", "P 2.075 -1.198 5.994", "In 2.108 1.217 6.867", "P 2.099 1.212 9.435", "In -2.108 -1.217 3.425", "P -2.075 -1.198 5.994", "In -2.108 1.217 6.867", "P -2.099 1.212 9.435", "In 0.000 -2.434 6.867", "P 0.000 -2.424 9.435", "In 0.000 0.000 10.292", "P 0.000 0.000 12.864", "Sn 0.000 0.000 0.000"]}}, "path_r2SCAN": {"columns": ["strain_percent", "stress_GPa", "energy_meV_per_atom", "volume_change_percent", "strain_along_x_percent", "strain_along_y_percent", "the_In–P_bond_that_stretches_most_ang", "gap_eV"], "rows": ["0.0 | 0.0 | 0.0 | 0.0 | 0.0 | 0.0 | 2.571 | 0.0", "1.0 | 0.65 | 0.5 | 0.3 | -0.3 | -0.3 | 2.582 | 0.0", "2.5 | 1.84 | 3.5 | 0.9 | -0.8 | -0.8 | 2.602 | 0.0", "5.0 | 4.01 | 15.2 | 2.1 | -1.4 | -1.4 | 2.642 | 0.0", "7.5 | 6.15 | 35.3 | 3.5 | -1.9 | -1.9 | 2.69 | 0.0", "10.0 | 8.1 | 63.4 | 4.9 | -2.3 | -2.3 | 2.748 | 0.0", "12.5 | 9.71 | 98.1 | 6.6 | -2.6 | -2.6 | 2.82 | 0.0", "15.0 | 10.8 | 138.1 | 8.5 | -2.8 | -2.8 | 2.911 | 0.0", "17.5 | 11.3 | 181.0 | 10.7 | -2.9 | -2.9 | 3.057 | 0.0", "18.8 | 11.2 | 202.7 | 11.9 | -2.9 | -2.9 | 3.117 | 0.0", "20.0 | 10.8 | 223.9 | 13.3 | -2.8 | -2.8 | 3.239 | 0.0"]}, "path_PBEsol_strain_percent_and_stress_GPa": "0.0 0.0; 1.0 0.62; 2.5 1.78; 5.0 3.87; 7.5 5.95; 10.0 7.9; 12.5 9.55; 15.0 10.8; 17.5 11.4; 18.4 11.4; 20.0 11.3; 22.5 9.66", "path_RPBE_strain_percent_and_stress_GPa": "0.0 0.0; 1.0 0.64; 2.5 1.68; 5.0 3.52; 7.5 5.23; 10.0 6.7; 12.5 7.81; 15.0 8.39; 16.0 8.41; 17.5 8.32; 20.0 7.27", "at_the_highest_stress_r2SCAN": {"space_group": "R3m (160)", "stresses_xx_yy_zz_yz_xz_xy_GPa_tension_positive": [0.0, 0.0, 11.3, 0.0, 0.0, 0.0], "bonds_in_the_cell_with_their_lengths_unstrained_and_here_ang": ["1 In–P: 2.57 to 3.06", "1 Sn–P: 2.60 to 3.05", "3 In–P: 2.57 to 2.95", "3 In–P: 2.57 to 2.94", "6 In–P: 2.57 to 2.61", "6 In–P: 2.57 to 2.58", "6 In–P: 2.57 to 2.57", "3 Sn–P: 2.60 to 2.59", "3 In–P: 2.57 to 2.55"], "structure": {"cell_ang": [[-4.079, -2.355, 8.062], [4.079, -2.355, 8.062], [0.0, 4.71, 8.062]], "atoms_ang": ["P 0.000 0.000 3.116", "In 0.000 2.368 4.066", "P 0.000 2.368 7.017", "In 2.051 -1.184 4.066", "P 2.051 -1.184 7.017", "In 2.061 1.190 8.099", "P 2.054 1.186 11.037", "In -2.051 -1.184 4.066", "P -2.051 -1.184 7.017", "In -2.061 1.190 8.099", "P -2.054 1.186 11.037", "In 0.000 -2.379 8.099", "P 0.000 -2.372 11.037", "In 0.000 0.000 12.021", "P 0.000 0.000 15.079", "Sn 0.000 0.000 0.067"]}}, "gaps_there_on_HSE06's_mesh_eV": {"HSE06": 0.0, "r2SCAN": 0.0}, "run_times": ["r²SCAN relaxation of the crystal, in VASP, 2 runs (2 atoms): 41 to 186 s each on 16 vCPUs (AMD EPYC, Intel Xeon).", "r²SCAN relaxations of the crystal with its guest, in VASP (16 atoms): 1,086 s on 32 vCPUs (Intel Xeon).", "r²SCAN relaxation of the crystal, in VASP (16 atoms): 4,603 s on 32 vCPUs (Intel Xeon).", "r²SCAN relaxations along the path, in VASP, 4 runs (16 atoms): 1,241 to 1,746 s each on 32 vCPUs (AMD EPYC).", "r²SCAN relaxations along the path, in VASP, 3 runs (2 atoms): 285 to 1,299 s each on 16 vCPUs (AMD EPYC).", "r²SCAN phonons and stiffness of the unstrained crystal, in VASP (32 atoms): 2,566 s on 32 vCPUs (AMD EPYC).", "r²SCAN phonons and stiffness of the strained crystal, in VASP (32 atoms): 4,723 s on 32 vCPUs (AMD EPYC).", "r²SCAN single point at the peak, and a trial of moments, in VASP (16 atoms): 852 s on 32 vCPUs (AMD EPYC).", "HSE06 single point at the peak, in VASP (16 atoms): 1,608 s on 32 vCPUs (AMD EPYC).", "r²SCAN single point at the peak, in VASP (16 atoms): 86 s on 32 vCPUs (AMD EPYC).", "PBEsol relaxation of the crystal, in VASP (16 atoms): 222 s on 32 vCPUs (AMD EPYC).", "PBEsol relaxations along the path, in VASP, 3 runs (16 atoms): 640 to 1,511 s each on 32 vCPUs (AMD EPYC, Intel Xeon).", "PBEsol relaxation of the crystal, in VASP (2 atoms): 33 s on 16 vCPUs (AMD EPYC).", "PBEsol relaxations along the path, in VASP (2 atoms): 421 s on 16 vCPUs (AMD EPYC).", "RPBE relaxation of the crystal, in VASP (16 atoms): 173 s on 32 vCPUs (Intel Xeon).", "RPBE relaxations along the path, in VASP, 3 runs (16 atoms): 1,088 to 2,035 s each on 32 vCPUs (AMD EPYC).", "RPBE relaxation of the crystal, in VASP (2 atoms): 25 s on 16 vCPUs (Intel Xeon).", "RPBE relaxations along the path, in VASP (2 atoms): 306 s on 16 vCPUs (AMD EPYC)."]}